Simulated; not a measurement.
{"film": "amorphous Ga–Zn oxide (Ga:Zn = 1:1)", "defect": "one F in place of an O", "series": "F atoms in place of O in amorphous Ga–Zn oxide (Ga:Zn = 1:1), from site to site", "method": "Plane-wave PAW DFT in our DFT code, at the one k-point (¼, ¼, ¼) and at the film's own fixed lattice. r²SCAN found the structures, with the middle of a smooth cutoff at 330 eV in the searches and then at 540 eV. HSE06, DD-PBE0 and HISS are single points at those structures, at 510 eV. DD-PBE0 has 1/ε∞ = 0.306 of exact exchange, by the film's calculated ε∞, and HISS is a double range-separated hybrid. An even number of electrons was relaxed without spin, and then tested for a lower magnetic state in r²SCAN, but not in the hybrids. \"HSE06, relaxed\" is no single point, but has each structure converged again in HSE06. At each charge DFT relaxed starting structures about the site. Where a first round of those gave a form of the wanted sort, with an even number of electrons, a learned potential proposed more. The lowest form of that sort was taken, which needn't be the lowest in the cell. Where hops were searched, it then settled, step by step, into any lower minimum that it reaches with its charge kept, either over less than 0.2 eV or, if that minimum is no hop away, by a way no higher than its lowest hop. The film wasn't annealed about it. At +1 it's the ion F⁻ at the chosen O's site, or within 2.5 Å of it. At −1, r²SCAN searched for a form that traps two further electrons on metals, of which one lies within 4.2 Å of that site or of the ion. Where there is none, or the level (+1/−1) lies over the conduction edge, it's a shallow donor as far as this search shows, and any such trap is at most metastable. Its starts had the ion at or beside its site, so that form and level are for an ion that has had no time to diffuse away. Parting into a neutral vacancy and a distant ion is often lower, and is estimated apart, where both were calculated. That adds the vacancy's formation energy to that of the added ion that is its cell's lowest in r²SCAN, with no interaction or barrier. Charge 0 wasn't searched, since all three traps of one electron that we tested gave it to the band in a larger cell. A hop moves the defect by over 1.5 Å, or changes which anions are bonded to each other. It keeps its charge all the way, and in r²SCAN has a barrier back of at least 0.15 eV. Ways on which the charge leaves for a band weren't aimed at, and don't count. A move of under 2.5 Å counts only if the ion both loses a metal and gains one. Changing places with an O was hardly searched. A hop may only cross the void that it's in, and leaving that can take several times as much, so the lowest doesn't show how mobile it is. Its hops were aimed at places between the film's atoms. Most leave its own site vacant, though an O may move in. Those by way of a second vacancy, which may be far lower, weren't searched. A hop's barrier is r²SCAN's highest saddle over the start, with no zero-point energy or correction for images. Where it has several, those within 0.1 eV of that one were tested too, and some lower ones, as where its prefactor is large. Its rate adds the waiting time over any of them that lengthens the wait by a quarter or more in some method. An untested one may still be the slowest. A rate is along that one way, and counts no time in any minimum but the start. A hop's end may fall further. A single hop may be undone, so these aren't the activation energies of diffusion. Climbing-image nudged elastic bands (NEBs) ran towards the likeliest neighbouring minima. A saddle was sought at each hump, and any that converged was relaxed down both sides, until saddles, or NEBs with no hump, joined the two ends, or a few rounds had run. The lowest hops found are given, with each sort of end in turn. Rates are from harmonic transition-state theory with quantum modes and no thermal expansion, times Skodje and Truhlar's tunnelling factor for a parabolic barrier. A prefactor is one saddle's rate divided by exp(−barrier/kT), so it includes the zero-point energy, which the barrier leaves out. Every method's rate has r²SCAN's prefactor, in which any other mode within 15 cm⁻¹ of zero counts as 15. The modes are the whole cell's, at the lower cutoff. Structures and charges are r²SCAN's. A way that was still unjoined after a few rounds of NEBs was dropped, unless those put it under every joined hop, in which case more were run. In, Ga and Zn count as bonded to O, F or N within 2.65, 2.35 and 2.5 Å, and to Cl within 0.35 more. Two anions are bonded within 2.1 Å, or 2.3 with Cl. A metal's count of O leaves out an added O₂. Its bond to O is broken or made if it passes that length by 0.15 Å on both sides.", "film's_making": "The film is modelled by 8 cubic, periodic and stoichiometric cells of 162 atoms, with no surface and no hydrogen of their own. A learned potential cooled each from a melt, at 10 K/ps from 1,900 to 700 K, at no pressure. r²SCAN relaxed the cells to zero pressure, though a cube keeps a shear stress of about 1 GPa, and aged them: it put a vacancy (neutral, and +2) or a proton at each O, or a hydride beside each metal atom, relaxed, undid that and relaxed again, and kept any form that was over 0.04 eV lower with no O–O or metal–metal bond. A wider search can still find lower ones. A sputtered or ALD film isn't made so, and its structure may differ.", "known_errors": "At 14 sites of seven such defects in two compositions, r²SCAN's search was repeated with about twice the starts and paths. Two, of F and Cl in an O's place, found lower starts and hadn't ended. Of the others' 14 lowest barriers, eight stayed within 0.05 eV, and six fell, by 3 to 23%, so a lower hop is often missed. Converged again in cells four times as large, in r²SCAN at the lower cutoff, 13 barriers moved by 0.06 eV (root mean square; 4% of their mean), and one of them by about 20%. Another, which moves 26 atoms, didn't converge there. At the same structures, 94 r²SCAN barriers, none of them O₂'s, differed in VASP by 0.05 eV (root mean square; 4% of their mean), and the oxide ion's by 9%. Against the RPA at the same structures, 131 barriers of F, Cl, N₂ and the oxide ion differed by 8% in r²SCAN, 4% in HSE06, 5% in DD-PBE0 and 14% in HISS (root mean squares, over their mean of 1.3 eV). These defects' prefactors weren't tested, and nor was the harmonic approximation.", "lab_check": "We know of no measured barrier or rate that is surely this defect's, so these values are unchecked.", "cell": {"atoms": "Ga36 Zn36 O90", "side_Å": 12.71, "film's_density_g/cm³": 5.17}, "site": "cell 3, site 78 (GaZn2), an O that was chosen at random, apart from its cell's others", "charges": [{"charge": "+1", "start": {"it_is": "a fluoride ion", "its_anions": [{"atom": "F", "its_metals_(and_how_many_O_each_has)": "Ga at 1.86 Å (3 O), Zn at 2.09 Å (3 O), Zn at 2.21 Å (3 O)", "Bader_charge_e": -0.78}]}, "search": "18 relaxations at neighbouring places, 8 NEBs and 8 saddles, some of which may be the same", "hops": [{"hop": "F moves to another place", "its_move_Å": 2.91, "its_metals": {"kept": "none", "lost": "GaZn2", "gained": "Zn2"}, "from_its_site_at_the_start_and_the_end_Å": [0.2, 2.7], "an_O_ends_within_1_Å_of_where_it_was": false, "saddles_on_the_way": 3, "film's_change": {"furthest_move": "F by 2.91 Å", "move_over_0.5_Å": "1 F, 2 Ga, 4 O and 2 Zn", "bonds_broken": "2 Ga–O and 1 Zn–O", "bonds_made": "4 Ga–O"}, "saddle": {"its_unstable_mode_moves_most": "F", "its_anions": [{"atom": "F", "its_metals_(and_how_many_O_each_has)": "Zn at 2.04 Å (4 O), Zn at 2.26 Å (3 O)", "Bader_charge_e": -0.8}], "atoms_within_3.5_Å_of_the_moving_F_xyz": "F 0.00 0.00 0.00; Zn -0.45 1.66 1.10; Zn 0.47 -0.11 -2.21; Zn 1.65 -0.99 1.60; O 1.39 -1.64 -1.64; O -2.30 0.42 1.42; O 1.09 2.55 0.30; Zn -2.75 -0.56 -0.27; O 2.93 -0.10 0.55; Ga 2.69 1.75 0.23", "imaginary_wavenumber_cm⁻¹": 159}, "end": {"it_is": "a fluoride ion", "its_anions": [{"atom": "F", "its_metals_(and_how_many_O_each_has)": "Zn at 1.88 Å (3 O), Zn at 2.01 Å (4 O)", "Bader_charge_e": -0.77}]}, "end_over_the_start_eV": {"r²SCAN": 0.96, "HSE06": 0.97, "DD-PBE0": 0.93, "HISS": 0.94, "HSE06, relaxed": 0.96}, "barrier_eV": {"r²SCAN": 1.58, "HSE06": 1.54, "DD-PBE0": 1.55, "HISS": 1.58, "HSE06, relaxed": 1.55}, "barrier's_range_across_methods": {"eV": 0.04, "percent_of_their_mean": 2}, "zero-point_change_eV": 0.0, "rates": {"100 °C": {"prefactor_THz": 33.0, "log10_of_the_rate_per_second": {"r²SCAN": -7.8, "HSE06": -7.4, "DD-PBE0": -7.4, "HISS": -7.8, "HSE06, relaxed": -7.4}, "range_in_decades": 0.5}, "250 °C": {"prefactor_THz": 36.0, "log10_of_the_rate_per_second": {"r²SCAN": -1.6, "HSE06": -1.3, "DD-PBE0": -1.3, "HISS": -1.7, "HSE06, relaxed": -1.3}, "range_in_decades": 0.3}, "400 °C": {"prefactor_THz": 37.0, "log10_of_the_rate_per_second": {"r²SCAN": 1.8, "HSE06": 2.0, "DD-PBE0": 2.0, "HISS": 1.7, "HSE06, relaxed": 2.0}, "range_in_decades": 0.3}}}], "barriers_of_the_other_hops_that_were_found,_in_r²SCAN_at_the_lower_cutoff_eV": [2.72, 3.18, 3.18]}], "note_on_the_runs": "A run of rough relaxations has up to four, with the time of all and the steps of the longest.", "run_times": ["rough r²SCAN relaxations of a search, in our DFT code, 5 runs (162 atoms): 436 to 819 s each on 4 vCPUs (AMD EPYC, Intel Xeon).", "rough r²SCAN bands, with their saddles and descents, in our DFT code, 8 runs (162 atoms): 210 to 1,816 s each on 4 vCPUs (AMD EPYC, AMD EPYC 9755, Intel Xeon).", "r²SCAN saddle search and single point, in our DFT code (162 atoms): 367 s on 8 vCPUs (Intel Xeon).", "single points in HSE06, DD-PBE0, HISS, with the search for lower states, in our DFT code, 2 runs (162 atoms): 44 to 50 s each on one H100.", "HSE06 saddle search and single point, in our DFT code (162 atoms): 28 s on one H100.", "r²SCAN relaxation and single point, in our DFT code (162 atoms): 164 s on 8 vCPUs (AMD EPYC).", "HSE06 relaxation and single point, in our DFT code (162 atoms): 33 s on one H100.", "the whole cell's rough r²SCAN force constants, by finite differences, in our DFT code, 2 runs (162 atoms): 188 to 196 s each on one H100."]}